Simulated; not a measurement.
{"formula": "Y3PO3", "space_group": "C2/m", "property": "dielectric response", "method": {"name": "r²SCAN perturbation theory, at 0 K", "program": "dft", "known_error": "In our tests against measurements, in r²SCAN, electronic permittivities of main-group and closed-shell compounds were typically 4% too high (65 crystals), and static ones from 20 to 40 were 16% off (20, mostly measured at room temperature)."}, "notes": ["The indices and the reflectance, at normal incidence, hold well below the gap and above the vibrations, and the polarisability is by Clausius and Mossotti's relation. A single permittivity is a mean over directions, and the single index and the reflectance follow from the mean electronic permittivity. The principal indices are listed lowest first, and the birefringence is their spread.", "Tensors have x along a and y in the plane of a and b, and a Born tensor is that of the atom at its site's listed position, with a row for each direction of the field. An element's sites are numbered in the structure's order.", "The listed frequencies are harmonic, at Γ and transverse, with each degenerate set given once. Stability away from Γ wasn't calculated.", "The remaining notes are on the crystal's structure and ground state.", "The gap in r²SCAN is typically 20 to 30% too narrow, by our tests."], "caution": "Some of these results are doubtful; see the notes after them.", "structure": {"cell": {"a": 12.798, "b": 3.699, "c": 11.544, "beta": 118.67}, "sites": [["Y", "4i", 0.1129, 0, 0.4425], ["Y", "4i", 0.1256, 0, 0.8896], ["Y", "4i", 0.3299, 0, 0.785], ["P", "4i", 0.3815, 0, 0.316], ["O", "4i", 0.0675, 0, 0.201], ["O", "4i", 0.3104, 0, 0.5883], ["O", "4i", 0.3357, 0, 0.9853]], "relaxed_in": "r²SCAN", "starting_structure": "a guess, made by putting other elements into a known structure and scaling its cell"}, "values": {"static_permittivity": 25.1, "electronic_permittivity": 6.32, "ionic_permittivity": 18.8, "refractive_index": 2.51, "principal_refractive_indices": [2.332, 2.4, 2.785], "birefringence": 0.453, "reflectance_below_the_gap": 0.186, "electronic_polarisability_Å3_per_formula_unit": 18.3, "static_permittivity_tensor": [[18.5, 0, -1.1], [0, 32.6, 0], [-1.1, 0, 24.4]], "electronic_permittivity_tensor": [[5.46, 0, 0.09], [0, 7.76, 0], [0.09, 0, 5.73]], "born_charges_e": [{"site": "Y1", "mean": 3.86, "tensor": [[4.08, 0, 0.06], [0, 4.34, 0], [0.12, 0, 3.15]]}, {"site": "Y2", "mean": 4.0, "tensor": [[3.19, 0, 0.33], [0, 4.3, 0], [0.34, 0, 4.5]]}, {"site": "Y3", "mean": 4.04, "tensor": [[4.27, 0, -0.47], [0, 4.33, 0], [-0.29, 0, 3.52]]}, {"site": "P", "mean": -3.1, "tensor": [[-2.44, 0, -0.11], [0, -4.19, 0], [-0.07, 0, -2.69]]}, {"site": "O1", "mean": -2.88, "tensor": [[-3.74, 0, -0.26], [0, -2.91, 0], [-0.4, 0, -1.99]]}, {"site": "O2", "mean": -2.85, "tensor": [[-3.38, 0, 0.37], [0, -2.9, 0], [0.3, 0, -2.27]]}, {"site": "O3", "mean": -3.06, "tensor": [[-1.99, 0, 0.09], [0, -2.97, 0], [-0.01, 0, -4.22]]}], "infrared_active_frequencies_cm-1": [78, 100, 124, 145, 154, 169, 188, 211, 224, 278, 311, 370, 397, 424, 445, 461, 520, 569], "permittivity_that_each_adds": [0.3, 0.55, 0.0, 6.23, 3.85, 0.55, 1.17, 0.6, 1.17, 0.46, 0.61, 1.06, 0.67, 0.77, 0.0, 0.44, 0.22, 0.17], "other_optical_frequencies_cm-1": [56, 84, 125, 127, 136, 140, 149, 171, 199, 225, 241, 262, 328, 367, 401, 402, 414, 443, 520, 529, 580], "highest_polar_longitudinal_frequency_cm-1": 638}, "ground_state": {"method": "r²SCAN", "program": "dft", "energy_above_hull_meV_per_atom": 99, "magnetic_order": "none"}, "notes_on_the_results": {"notes": ["The k-mesh may be coarse for the vibrations. It wasn't refined further, since a small error in their forces would change the static permittivity by under 4%.", "Of the 18.8 that the ions add to the mean permittivity, 6.23 comes from the vibration at 145 cm⁻¹ (kinetic energy 88% P and 12% Y) and 3.85 from that at 154 cm⁻¹ (50% Y, 26% O and 24% P). The lowest vibration that adds 0.1 or more is at 78 cm⁻¹ (89% Y), and adds 0.30. The polar vibrations' mean frequency, weighted by what each adds and taken over inverse squares, is 166 cm⁻¹.", "The lowest optical vibration's kinetic energy is 89% Y, and the highest one's 97% O.", "The structure's symmetry forbids piezoelectricity."]}, "run_times": {"this_property": ["r²SCAN DFPT Γ-point phonons, permittivity and Born charges with their ground state (14 atoms, 80 k-points, 405-point k-mesh for the density and further k-points of its own for the field's response): 89 s on 16 vCPUs (AMD EPYC)."]}}